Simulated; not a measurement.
{"material": "F-43m InAs(110) on P2/c InTaO₄(110)", "family": "junctions of semiconductors and insulators", "design": {"substrate": "InTaO4", "film": "InAs", "fit": 1}, "method": "One abrupt interface between two stoichiometric slabs in vacuum, at 0 K, with the film strained to the substrate. Indices are on the axes of each space group's standard setting. Each crystal was relaxed beforehand in r²SCAN+rVV10 in VASP. The learned potential PET-MAD ranked its faces and endings, and with D3 chose the arrangement, and but for magnetic metals and some other magnets set the film's thinning and inner displacements and each slab's far face, which DFT holds as they are. r²SCAN+rVV10 in our DFT code (PAW, 480 eV, dipole correction) relaxed up to 6 Å on each side of the interface, and the same atoms of each slab alone, for up to three pairs of endings. The values are those of the pair with the highest work of separation less the cost of its two cuts, which is the potential's less what the bare slabs gain in DFT. Band edges are those of the unstrained bulk crystals in HSE06, plus any spin–orbit shift from r²SCAN in VASP, lined up by the atoms' potentials in each slab's middle, and followed to the interface along any field there.", "check_against_measurements": {"summary": "The valence offsets were compared with published measurements on 103 pairs, whatever face was measured, and the conduction offsets on 40, many of them derived from measured gaps. They were 0.91 and 0.93 eV off (root mean square). Half of the valence offsets were within 0.38 eV, but 19 missed by over 1 eV, and the worst by 3.9 eV. Sorted afterwards, those with a face that is said to be made neutral by a partly filled plane, or with a warning of a field, did no better than predicting no change, and those with a gap of over 6 eV were about 1.2 eV off. The work and the dipole are unchecked. About a fifth of the library was added after this comparison: most of its magnets, ordered alloys and semimetals, every crystal of over 24 atoms, and those with Pr, Nd or a noble gas.", "properties": {"valence offset": {"bar": "missed, with a mean error in a change of 0.92 eV, against a bar of 0.35 and 1.76 for predicting no change", "least_change_taken_as_resolved": "0.95 eV"}, "conduction offset": {"bar": "missed, with a mean error in a change of 0.70 eV, against a bar of 0.35 and 1.42 for predicting no change", "least_change_taken_as_resolved": "0.95 eV"}}}, "known_limit": "Our DFT code often warns that a k-mesh, which is shifted off Γ, lacks the crystal's symmetry. For 107 bulk crystals with that warning, the HSE06 gaps were within 0.1 eV of VASP's. Its effect on the slabs is untested.", "warnings": ["Nothing tests how far the two crystals would react in time, or whether this interface could be grown. Other faces, endings or oxygen contents can give very different values."], "caution": "Some of these results are doubtful; see the notes after them.", "substrate": {"formula": "InTaO4", "space_group": "P2/c", "lattice_lengths_A": [4.837, 5.782, 5.162], "face": "(110)", "cells_in_the_ending": 1, "outer_planes_before_relaxing": "InTaO₂, O₂ at 0.8 Å, O₂ at 2.0 Å, InTaO₂ at 2.7 Å", "on_the_relaxed_bare_face": "each element's outermost atom lies at a depth of 0.0 Å for O, 0.6 Å for In and 0.7 Å for Ta", "hse06_gap_eV": 5.36, "r2scan_rvv10_gap_without_spin_orbit_coupling_eV": 4.31, "spin_orbit_coupling_included": true, "bare_ionisation_energy_eV": 8.13, "bare_electron_affinity_eV": 2.77}, "film": {"formula": "InAs", "space_group": "F-43m", "lattice_lengths_A": [6.088, 6.088, 6.088], "face": "(110)", "cells_in_the_ending": 1, "outer_planes_before_relaxing": "InAs, InAs at 2.2 Å", "on_the_relaxed_bare_face": "each element's outermost atom lies at a depth of 0.0 Å for As and 0.7 Å for In", "note": "The lattice lengths are the unstrained crystal's, and the bare levels the strained film's.", "hse06_gap_eV": 0.29, "r2scan_rvv10_gap_without_spin_orbit_coupling_eV": 0.12, "spin_orbit_coupling_included": true, "bare_ionisation_energy_eV": 5.12, "bare_electron_affinity_eV": 4.83}, "fit": "3 cells of InAs(110) on 2 of InTaO₄(110), with [1-1-2] along [1-10], in 77.8 Å² and 186 atoms; the film is strained by +1.3% and −2.2% in the plane and +0.6% along its normal", "values": {"valence_offset_eV": 2.87, "conduction_offset_eV": -2.2, "work_of_separation_J_per_m2": 0.67, "shortest_distance_across_A": 2.05, "interface_dipole_eV": -0.14, "alignment": "straddling (type I), with the lower conduction edge in InAs and the higher valence edge in InAs"}, "standard_errors": {}, "definitions": {"valence_offset_eV": "The film's valence edge less the substrate's.", "conduction_offset_eV": "The film's conduction edge less the substrate's.", "work_of_separation_J_per_m2": "The energy to part the interface into two relaxed slabs, with the film still strained.", "shortest_distance_across_A": "The shortest distance between an atom of the substrate and one of the film.", "interface_dipole_eV": "How far joining raises the film's levels against the substrate's, from where a common vacuum level puts them."}, "search": ["the learned potential PET-MAD, with D3's dispersion, relaxed 32 placings, and has a work of separation of 0.61 J/m² for this one", "InTaO₄ ends, before relaxing and in one cell of its face, in InTaO₂, O₂ at 0.8 Å, O₂ at 2.0 Å, InTaO₂ at 2.7 Å", "InAs ends, before relaxing and in one cell of its face, in InAs, InAs at 2.2 Å"], "other_endings": [], "bonding": "shortest distance across 2.05 Å (In–O, the film's atom first); contacts within 1.17 times their covalent radii and 0.7 Å of both atoms' shortest: In–O 2.6 per nm² at 2.05–2.25 Å, As–In 1.3 per nm² at 2.64 Å, As–Ta 1.3 per nm² at 2.92 Å", "structure": {"cell_A": [[-0.112, 7.537, 0.0], [-10.324, 0.0, 0.0], [0.0, 0.0, 56.0]], "symbols": "O O Ta In O O O O In Ta O O O O Ta In O O O O In Ta O O O O Ta In O O O O In Ta O O O O Ta In O O O O In Ta O O O O Ta In O O O O In Ta O O O O Ta In O O O O In Ta O O O O Ta In O O O O In Ta O O O O Ta In O O O O In Ta O O O O Ta In O O O O In Ta O O O O Ta In O O O O In Ta O O In As In As In As In As In As In As In As In As In As In As In As In As In As In As In As In As In As In As In As In As In As In As In As In As In As In As In As In As In As In As In As In As In As", "substrate_atoms": 120, "positions_from_the_learned_potential_A": [[-3.35, 4.59, 6.86], [-3.81, 1.1, 6.8], [-3.83, 2.86, 7.53], [-3.56, 6.63, 7.44], [-0.39, 3.23, 7.95], [-1.71, 7.23, 8.08], [-2.95, 2.6, 9.15], [-4.59, 6.27, 9.25], [-1.11, 3.44, 9.87], [-1.11, 7.19, 9.81], [-0.28, 1.38, 10.06], [-2.05, 5.31, 10.08], [-2.66, 0.03, 10.86], [-4.48, 3.96, 10.92], [-3.7, 5.68, 11.12], [-3.68, 1.87, 11.14], [-0.17, 6.63, 11.65], [-1.91, 2.86, 11.82], [-2.95, 5.55, 12.85], [-4.64, 1.78, 13.01], [-1.18, 6.56, 13.52], [-1.12, 2.77, 13.54], [-0.37, 4.49, 13.73], [-2.06, 0.88, 13.76], [-2.76, 3.12, 14.6], [-4.57, 7.04, 14.63], [-3.7, 1.23, 14.82], [-3.76, 4.98, 14.84], [-0.18, 2.21, 15.36], [-1.98, 5.99, 15.51], [-2.95, 1.11, 16.56], [-4.76, 4.89, 16.71], [-1.18, 2.12, 17.23], [-1.23, 5.87, 17.25], [-0.37, 0.06, 17.44], [-2.18, 3.98, 17.47], [-2.87, 6.22, 18.31], [-4.57, 2.61, 18.34], [-3.82, 4.33, 18.53], [-3.76, 0.54, 18.55], [-0.29, 5.31, 19.07], [-1.98, 1.55, 19.22], [-3.03, 4.22, 20.24], [-4.76, 0.46, 20.42], [-1.25, 5.24, 20.9], [-1.22, 1.45, 20.95], [-0.45, 3.16, 21.14], [-2.27, 7.09, 21.17], [-2.87, 1.8, 22.0], [-4.69, 5.71, 22.04], [-3.89, 7.42, 22.24], [-3.83, 3.67, 22.15], [-0.34, 0.9, 22.83], [-2.09, 4.7, 22.82], [-3.26, 7.41, 23.97], [-4.6, 3.63, 24.06], [-1.36, 0.64, 24.68], [-0.98, 4.72, 24.34], [-0.51, 6.38, 24.92], [-2.01, 4.02, 25.66], [-8.52, 4.59, 6.86], [-8.97, 1.1, 6.8], [-9.0, 2.86, 7.53], [-8.73, 6.63, 7.44], [-5.55, 3.23, 7.95], [-6.87, 7.23, 8.08], [-8.12, 2.6, 9.15], [-9.75, 6.27, 9.25], [-6.27, 3.44, 9.87], [-6.27, 7.19, 9.81], [-5.44, 1.38, 10.06], [-7.21, 5.31, 10.08], [-7.82, 0.03, 10.86], [-9.64, 3.96, 10.92], [-8.86, 5.68, 11.12], [-8.84, 1.87, 11.14], [-5.33, 6.63, 11.65], [-7.07, 2.86, 11.82], [-8.11, 5.55, 12.85], [-9.81, 1.78, 13.01], [-6.34, 6.56, 13.52], [-6.28, 2.77, 13.54], [-5.53, 4.49, 13.73], [-7.23, 0.88, 13.76], [-7.92, 3.12, 14.6], [-9.73, 7.04, 14.63], [-8.87, 1.23, 14.82], [-8.92, 4.98, 14.84], [-5.34, 2.21, 15.36], [-7.15, 5.99, 15.51], [-8.11, 1.11, 16.56], [-9.92, 4.89, 16.71], [-6.34, 2.12, 17.23], [-6.4, 5.87, 17.25], [-5.53, 0.06, 17.44], [-7.34, 3.98, 17.47], [-8.04, 6.22, 18.31], [-9.73, 2.61, 18.34], [-8.98, 4.33, 18.53], [-8.92, 0.54, 18.55], [-5.46, 5.31, 19.07], [-7.15, 1.55, 19.22], [-8.23, 4.25, 20.29], [-9.93, 0.44, 20.43], [-6.45, 5.22, 20.95], [-6.4, 1.41, 20.95], [-5.66, 3.14, 21.15], [-7.47, 7.05, 21.23], [-8.04, 1.76, 22.0], [-9.88, 5.68, 22.16], [-9.13, 7.44, 22.29], [-8.98, 3.62, 22.27], [-5.45, 0.83, 22.77], [-7.17, 4.51, 23.08], [-8.42, 7.34, 23.97], [-9.88, 3.54, 24.14], [-6.45, 0.38, 24.52], [-6.22, 4.07, 24.65], [-6.02, 6.05, 25.33], [-6.89, 2.35, 25.04], [-9.54, 0.83, 48.46], [-8.67, 6.06, 49.2], [-9.37, 4.99, 46.87], [-1.66, 5.0, 46.75], [-9.31, 1.19, 44.58], [-8.57, 6.21, 44.64], [-9.36, 4.98, 42.46], [-1.65, 4.99, 42.46], [-9.3, 1.21, 40.29], [-8.55, 6.24, 40.29], [-9.36, 4.98, 38.13], [-8.5, 2.47, 38.13], [-9.3, 1.21, 35.96], [-8.55, 6.24, 35.96], [-9.36, 4.98, 33.8], [-1.65, 4.99, 33.8], [-9.35, 1.18, 31.69], [-8.53, 6.24, 31.65], [-9.33, 5.05, 29.45], [-1.62, 4.98, 29.55], [-9.35, 0.89, 27.82], [-8.73, 6.07, 27.14], [-6.18, 5.86, 48.46], [-5.19, 3.55, 49.2], [-5.89, 2.47, 46.87], [-8.5, 2.48, 46.75], [-5.95, 6.21, 44.58], [-5.09, 3.7, 44.64], [-5.88, 2.46, 42.46], [-8.5, 2.47, 42.46], [-5.94, 6.23, 40.29], [-5.08, 3.73, 40.29], [-5.88, 2.46, 38.13], [-5.13, 7.5, 38.13], [-5.94, 6.23, 35.96], [-5.08, 3.73, 35.96], [-5.88, 2.46, 33.8], [-8.5, 2.47, 33.8], [-5.91, 6.25, 31.61], [-5.07, 3.74, 31.65], [-5.89, 2.47, 29.5], [-8.49, 2.53, 29.6], [-6.17, 6.02, 27.56], [-5.2, 3.64, 27.32], [-2.7, 3.35, 48.46], [-1.71, 1.04, 49.2], [-2.52, 7.5, 46.87], [-5.14, 7.51, 46.75], [-2.47, 3.7, 44.58], [-1.61, 1.19, 44.64], [-2.51, 7.49, 42.46], [-5.13, 7.5, 42.46], [-2.46, 3.72, 40.29], [-1.6, 1.22, 40.29], [-2.51, 7.49, 38.13], [-1.65, 4.99, 38.13], [-2.46, 3.72, 35.96], [-1.6, 1.22, 35.96], [-2.51, 7.49, 33.8], [-5.13, 7.5, 33.8], [-2.46, 3.68, 31.67], [-1.64, 1.17, 31.56], [-2.53, 7.42, 29.33], [-5.13, 7.53, 29.43], [-2.65, 3.67, 27.56], [-1.52, 1.31, 27.23]], "relaxed_positions_A": [[-3.35, 4.59, 6.86], [-3.81, 1.1, 6.8], [-3.83, 2.86, 7.53], [-3.56, 6.63, 7.44], [-0.39, 3.23, 7.95], [-1.71, 7.23, 8.08], [-2.95, 2.6, 9.15], [-4.59, 6.27, 9.25], [-1.11, 3.44, 9.87], [-1.11, 7.19, 9.81], [-0.28, 1.38, 10.06], [-2.05, 5.31, 10.08], [-2.66, 0.03, 10.86], [-4.48, 3.96, 10.92], [-3.7, 5.68, 11.12], [-3.68, 1.87, 11.14], [-0.17, 6.63, 11.65], [-1.91, 2.86, 11.82], [-2.95, 5.55, 12.85], [-4.64, 1.78, 13.01], [-1.18, 6.56, 13.52], [-1.12, 2.77, 13.54], [-0.37, 4.49, 13.73], [-2.06, 0.88, 13.76], [-2.76, 3.12, 14.6], [-4.57, 7.04, 14.63], [-3.7, 1.23, 14.82], [-3.76, 4.98, 14.84], [-0.18, 2.21, 15.36], [-1.98, 5.99, 15.51], [-2.95, 1.11, 16.56], [-4.76, 4.89, 16.71], [-1.18, 2.12, 17.23], [-1.23, 5.87, 17.25], [-0.37, 0.06, 17.44], [-2.18, 3.98, 17.47], [-2.87, 6.22, 18.31], [-4.57, 2.61, 18.34], [-3.82, 4.33, 18.53], [-3.76, 0.54, 18.55], [-0.29, 5.31, 19.07], [-1.98, 1.55, 19.22], [-3.03, 4.22, 20.24], [-4.76, 0.46, 20.42], [-1.25, 5.24, 20.91], [-1.22, 1.45, 20.95], [-0.45, 3.15, 21.14], [-2.28, 7.08, 21.17], [-2.86, 1.8, 22.01], [-4.7, 5.71, 22.05], [-3.89, 7.42, 22.25], [-3.83, 3.66, 22.16], [-0.34, 0.9, 22.82], [-2.11, 4.71, 22.83], [-3.25, 7.41, 23.98], [-4.63, 3.61, 24.06], [-1.36, 0.66, 24.68], [-0.99, 4.73, 24.35], [-0.53, 6.4, 24.94], [-2.03, 4.03, 25.65], [-8.52, 4.59, 6.86], [-8.97, 1.1, 6.8], [-9.0, 2.86, 7.53], [-8.73, 6.63, 7.44], [-5.55, 3.23, 7.95], [-6.87, 7.23, 8.08], [-8.12, 2.6, 9.15], [-9.75, 6.27, 9.25], [-6.27, 3.44, 9.87], [-6.27, 7.19, 9.81], [-5.44, 1.38, 10.06], [-7.21, 5.31, 10.08], [-7.82, 0.03, 10.86], [-9.64, 3.96, 10.92], [-8.86, 5.68, 11.12], [-8.84, 1.87, 11.14], [-5.33, 6.63, 11.65], [-7.07, 2.86, 11.82], [-8.11, 5.55, 12.85], [-9.81, 1.78, 13.01], [-6.34, 6.56, 13.52], [-6.28, 2.77, 13.54], [-5.53, 4.49, 13.73], [-7.23, 0.88, 13.76], [-7.92, 3.12, 14.6], [-9.73, 7.04, 14.63], [-8.87, 1.23, 14.82], [-8.92, 4.98, 14.84], [-5.34, 2.21, 15.36], [-7.15, 5.99, 15.51], [-8.11, 1.11, 16.56], [-9.92, 4.89, 16.71], [-6.34, 2.12, 17.23], [-6.4, 5.87, 17.25], [-5.53, 0.06, 17.44], [-7.34, 3.98, 17.47], [-8.04, 6.22, 18.31], [-9.73, 2.61, 18.34], [-8.98, 4.33, 18.53], [-8.92, 0.54, 18.55], [-5.46, 5.31, 19.07], [-7.15, 1.55, 19.22], [-8.24, 4.24, 20.29], [-9.93, 0.43, 20.43], [-6.46, 5.21, 20.96], [-6.4, 1.4, 20.96], [-5.66, 3.14, 21.14], [-7.48, 7.05, 21.22], [-8.04, 1.76, 22.01], [-9.89, 5.67, 22.19], [-9.12, 7.44, 22.31], [-8.99, 3.61, 22.29], [-5.46, 0.83, 22.78], [-7.18, 4.53, 23.07], [-8.4, 7.35, 23.98], [-9.91, 3.54, 24.16], [-6.44, 0.41, 24.57], [-6.24, 4.09, 24.64], [-6.03, 6.03, 25.33], [-6.93, 2.38, 25.06], [-9.54, 0.84, 48.47], [-8.66, 6.07, 49.2], [-9.36, 4.99, 46.88], [-1.65, 5.0, 46.75], [-9.3, 1.19, 44.59], [-8.56, 6.22, 44.65], [-9.35, 4.98, 42.46], [-1.64, 4.99, 42.46], [-9.29, 1.21, 40.3], [-8.55, 6.24, 40.3], [-9.35, 4.98, 38.13], [-8.49, 2.48, 38.13], [-9.29, 1.21, 35.97], [-8.55, 6.24, 35.97], [-9.35, 4.98, 33.8], [-1.64, 4.99, 33.8], [-9.34, 1.18, 31.69], [-8.52, 6.24, 31.66], [-9.32, 5.06, 29.45], [-1.61, 4.97, 29.55], [-9.31, 0.88, 27.77], [-8.73, 6.03, 27.1], [-6.17, 5.86, 48.47], [-5.18, 3.55, 49.2], [-5.88, 2.48, 46.88], [-8.49, 2.49, 46.75], [-5.94, 6.21, 44.59], [-5.08, 3.7, 44.65], [-5.87, 2.47, 42.46], [-8.49, 2.48, 42.46], [-5.93, 6.24, 40.3], [-5.07, 3.73, 40.3], [-5.87, 2.47, 38.13], [-5.12, 7.5, 38.13], [-5.93, 6.24, 35.97], [-5.07, 3.73, 35.97], [-5.87, 2.47, 33.8], [-8.49, 2.48, 33.8], [-5.9, 6.25, 31.62], [-5.07, 3.74, 31.66], [-5.89, 2.47, 29.52], [-8.49, 2.52, 29.59], [-6.17, 5.98, 27.58], [-5.19, 3.6, 27.32], [-2.69, 3.35, 48.47], [-1.71, 1.04, 49.2], [-2.51, 7.5, 46.88], [-5.13, 7.51, 46.75], [-2.46, 3.7, 44.59], [-1.6, 1.19, 44.65], [-2.5, 7.49, 42.46], [-5.12, 7.5, 42.46], [-2.45, 3.72, 40.3], [-1.59, 1.22, 40.3], [-2.5, 7.49, 38.13], [-1.64, 4.99, 38.13], [-2.45, 3.72, 35.97], [-1.59, 1.22, 35.97], [-2.5, 7.49, 33.8], [-5.12, 7.5, 33.8], [-2.46, 3.69, 31.67], [-1.63, 1.17, 31.56], [-2.52, 7.41, 29.35], [-5.12, 7.52, 29.43], [-2.64, 3.64, 27.57], [-1.51, 1.29, 27.24]], "largest_force_eV_per_A": 0.066}, "notes_on_the_results": {"warnings": ["r²SCAN all but closes InAs's gap, so its edges are less sure.", "The joined cell has rearranged, moving an atom of O in InTaO₄ by 1.6 Å, and another search could end elsewhere.", "The crystals have begun to react or mix, and the values include that. These atoms have lost at least half of their shortest bonds to their own crystal, and are bonded to the other: 1 O of InTaO₄ (from In to In)."]}, "run_times": ["structure search with the learned potential PET-MAD and D3 (186 atoms): 328 s on 16 vCPUs (AMD EPYC).", "r²SCAN+rVV10 potentials and edges of a bulk crystal in our DFT code, 2 runs (2 to 12 atoms): 4 to 5 s each on 16 vCPUs (AMD EPYC).", "HSE06 band edges of a bulk crystal in our DFT code, 2 runs (2 to 12 atoms): 6 to 8 s each on 16 vCPUs (AMD EPYC).", "r²SCAN+rVV10 relaxation of a slab in our DFT code, 3 runs (66 to 186 atoms): 78 to 667 s each on 16 vCPUs (AMD EPYC, Intel Xeon).", "r²SCAN+rVV10 single point of a slab in our DFT code, 3 runs (66 to 186 atoms): 76 to 300 s each on 16 vCPUs (Intel Xeon)."]}